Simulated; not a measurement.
{"series": "The cleavage of wurtzite GaN, with H between sites, 2 in 1 cell", "what_changes": "the plane", "about": "These values are gathered from the members' own records, and the series may have further members that aren't given here. A pair of members is compared in the methods that have both. The methods disagree on it if two put it in opposite orders, each by more than any stated margin, and it's otherwise too close to tell if one is within that margin. Signs are counted likewise. A percentage is null where the mean size is within the margin. Agreement between methods doesn't show that they're right.", "quantities": [{"quantity": "the change in the relaxed work of separation, in eV for each guest", "methods_and_checks": ["The work of separation is the energy to part the crystal at a cut, per unit area, and so is the sum of the two new faces' energies. The rigid one moves the two sides apart with no atom relaxed, and the traction is its slope with the opening. The relaxed work's change for each guest is the guest's energy on the new face less that in the crystal, which is the segregation energy in Rice and Wang's theory of embrittlement. A negative one weakens the crystal. The number of guests is fixed, as in a fast fracture, and every cell is neutral. r²SCAN relaxed a member in VASP 6.6.1 (a patched build), and any other functional is a single point on its structures, strained to its own lattice but for HSE06 and r²SCAN+rVV10. Values of this sort haven't been checked against measurements."], "members": [{"member": "(0 0 0 1)", "note": "Up to an opening of 0.9 Å the work of r²SCAN's tractions is 0.33 J/m², but its energy rose by 0.31. The two should agree, unless the state changes between the points. The clean slab's relaxation reaches its held middle, whose bonds changed by up to 1.4% and whose forces reach 0.7 eV/Å. So a thicker slab may give a lower work. The clean slab relaxed without the dipole correction, though its faces' levels differ by 1.4 eV. With it its ions would move a little, and those levels with them. The cut's two faces differ, and charge or a field can pass between them through so thin a slab. The work may then depend on its thickness. The rigid cut has no gap, as is usual for a polar cut, whose work may be much lower with a stepped cut in a larger cell than was searched. The guests by themselves part the crystal by 2.0 Å, so the work is only what is left of it. A work under about 0.02 J/m², or a traction under about 0.5 GPa, is within its error of zero.", "r2SCAN": -1.26, "PBEsol": -1.27, "r2SCAN+rVV10": -1.31, "HSE06": -1.31}, {"member": "(1 0 -1 0)", "r2SCAN": -1.18, "PBEsol": -1.08, "r2SCAN+rVV10": -1.23, "HSE06": -1.15}], "agreement": {"margin": 0.03, "all methods": {"on_each_member's_sign": {"agree": 2, "disagree": 0}, "on_each_pair's_order": {"agree": 1, "disagree": 0}}, "PBEsol against r2SCAN": {"on_each_member's_sign": {"agree": 2, "disagree": 0}, "on_each_pair's_order": {"agree": 1, "disagree": 0}, "mean_difference": 0.045, "mean_absolute_difference_as_percent_of_the_mean_size": 4.5, "mean_absolute_difference_in_changes_between_members_as_percent_of_their_mean_size": 137.5}, "r2SCAN+rVV10 against r2SCAN": {"on_each_member's_sign": {"agree": 2, "disagree": 0}, "on_each_pair's_order": {"agree": 1, "disagree": 0}, "mean_difference": -0.05, "mean_absolute_difference_as_percent_of_the_mean_size": 4.1, "mean_absolute_difference_in_changes_between_members_as_percent_of_their_mean_size": 0.0}, "HSE06 against r2SCAN": {"on_each_member's_sign": {"agree": 2, "disagree": 0}, "on_each_pair's_order": {"agree": 1, "disagree": 0}, "mean_difference": -0.01, "mean_absolute_difference_as_percent_of_the_mean_size": 3.3, "mean_absolute_difference_in_changes_between_members_as_percent_of_their_mean_size": 100.0}}}, {"quantity": "the change in the peak of the rigid traction, in per cent", "methods_and_checks": ["The work of separation is the energy to part the crystal at a cut, per unit area, and so is the sum of the two new faces' energies. The rigid one moves the two sides apart with no atom relaxed, and the traction is its slope with the opening. The relaxed work's change for each guest is the guest's energy on the new face less that in the crystal, which is the segregation energy in Rice and Wang's theory of embrittlement. A negative one weakens the crystal. The number of guests is fixed, as in a fast fracture, and every cell is neutral. r²SCAN relaxed a member in VASP 6.6.1 (a patched build), and any other functional is a single point on its structures, strained to its own lattice but for HSE06 and r²SCAN+rVV10. Values of this sort haven't been checked against measurements."], "members": [{"member": "(0 0 0 1)", "note": "Up to an opening of 0.9 Å the work of r²SCAN's tractions is 0.33 J/m², but its energy rose by 0.31. The two should agree, unless the state changes between the points. The clean slab's relaxation reaches its held middle, whose bonds changed by up to 1.4% and whose forces reach 0.7 eV/Å. So a thicker slab may give a lower work. The clean slab relaxed without the dipole correction, though its faces' levels differ by 1.4 eV. With it its ions would move a little, and those levels with them. The cut's two faces differ, and charge or a field can pass between them through so thin a slab. The work may then depend on its thickness. The rigid cut has no gap, as is usual for a polar cut, whose work may be much lower with a stepped cut in a larger cell than was searched. The guests by themselves part the crystal by 2.0 Å, so the work is only what is left of it. A work under about 0.02 J/m², or a traction under about 0.5 GPa, is within its error of zero.", "r2SCAN": -89.1, "PBEsol": -88.9, "r2SCAN+rVV10": -87.6}, {"member": "(1 0 -1 0)", "r2SCAN": -60.7, "PBEsol": -61.4, "r2SCAN+rVV10": -59.9}], "agreement": {"margin": 1.0, "all methods": {"on_each_member's_sign": {"agree": 2, "disagree": 0}, "on_each_pair's_order": {"agree": 1, "disagree": 0}}, "PBEsol against r2SCAN": {"on_each_member's_sign": {"agree": 2, "disagree": 0}, "on_each_pair's_order": {"agree": 1, "disagree": 0}, "mean_difference": -0.25, "mean_absolute_difference_as_percent_of_the_mean_size": 0.6, "mean_absolute_difference_in_changes_between_members_as_percent_of_their_mean_size": 3.2}, "r2SCAN+rVV10 against r2SCAN": {"on_each_member's_sign": {"agree": 2, "disagree": 0}, "on_each_pair's_order": {"agree": 1, "disagree": 0}, "mean_difference": 1.15, "mean_absolute_difference_as_percent_of_the_mean_size": 1.5, "mean_absolute_difference_in_changes_between_members_as_percent_of_their_mean_size": 2.5}}}]}